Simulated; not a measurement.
{"formula": "BaCa6V4O17", "space_group": "R-3m", "property": "lattice thermal conductivity", "of": {"temperature_K": 300}, "method": {"name": "harmonic phonons by finite displacements in r²SCAN", "program": "Our DFT code for the forces and phonopy 4.13 for the interpolation, with our own scripts for the force constants and sums", "known_error": "In our tests of r²SCAN, 11 of 136 crystals with a measured structure had an imaginary mode, and in 7 crystals whose lowest mode was at 20i to 73i cm⁻¹, VASP's lay within 9 cm⁻¹ of it."}, "notes": ["Wavevectors q are in the reciprocal axes of the conventional cell.", "The remaining notes are on the crystal's structure and ground state.", "In our tests on thirteen oxides of pentavalent V, the gap in r²SCAN was from 13% narrower than the measured one to 30% wider, and more often wider."], "caution": "Some of these results are doubtful; see the notes after them.", "values": {"conductivity_W_per_m_K": null}, "structure": {"cell": {"a": 7.245, "c": 26.159}, "sites": [["Ba", "3a", 0, 0, 0], ["Ca", "18h", 0.1528, 0.8472, 0.4373], ["V", "6c", 0, 0, 0.1353], ["V", "6c", 0, 0, 0.3173], ["O", "3b", 0, 0, 0.5], ["O", "6c", 0, 0, 0.2009], ["O", "6c", 0, 0, 0.3842], ["O", "18h", 0.1256, 0.8744, 0.7074], ["O", "18h", 0.1287, 0.8713, 0.1159]], "relaxed_in": "r²SCAN", "starting_structure": "a guess, made by putting other elements into another crystal's structure, and relaxing or resizing it with learned potentials"}, "ground_state": {"method": "r²SCAN", "program": "our DFT code", "energy_above_hull_meV_per_atom": 0, "magnetic_order": "none"}, "notes_on_the_results": {"notes": ["No conductivity was calculated, since the Boltzmann equation needs every phonon to be real.", "There are imaginary modes at 2 of the 4 wavevectors that were calculated. The lowest calculated mode is 69i cm⁻¹ at q = (0, 1/2, 1). It has 83% of its kinetic energy on O and 14% on Ca. O moves furthest. So the crystal would distort at 0 K, unless zero-point motion prevents it. Heat can make such a structure stable, which harmonic phonons can't show."]}, "run_times": {"this_property": ["Our DFT code, r²SCAN single point (28 atoms, 4×4×4 k-mesh): 31 s on 4 vCPUs (AMD EPYC).", "Our DFT code, r²SCAN single point, 87 runs: from 22 s (28 atoms, 4×4×4 k-mesh) to 68 s (56 atoms, 32 k-points) on 16 vCPUs (AMD EPYC), summing to 58 min.", "Our DFT code, r²SCAN DFPT permittivity and Born charges with their ground state (28 atoms, 49 k-points, further k-points of its own for the field's response): 19 s on 16 vCPUs (AMD EPYC).", "phonopy, phonon spectrum and thermal properties from given force constants (28 atoms): 12 s on 4 vCPUs (AMD EPYC).", "phonopy, phonon density of states from given force constants (28 atoms): 5 s on 4 vCPUs (AMD EPYC).", "Together these used 16 vCPU-hours."]}}